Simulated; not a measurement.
{"series": "Adsorption of the hydrides of C, N, O and F on hydroxylated α-Al₂O₃(0001), with 15.3 bridging OH per nm²", "what_changes": "the element", "about": "These values are gathered from the members' own records, and the series may have further members that aren't given here. A pair of members is compared in the methods that have both. The methods disagree on it if two put it in opposite orders, each by more than any stated margin, and it's otherwise too close to tell if one is within that margin. Signs are counted likewise. A percentage is null where the mean size is within the margin. Agreement between methods doesn't show that they're right.", "quantities": [{"quantity": "adsorption energy, in eV", "methods_and_checks": ["Plane-wave PAW DFT, with one adsorbate in a periodic slab's cell. A learned potential proposed the poses, r²SCAN+rVV10 relaxed the best, and the other functionals took its lowest structure, which they relaxed again on metals and left as it was elsewhere, so another form may be lower in them. Each value is for the lowest structure found in which the adsorbate stays whole, counted from the clean slab and the free adsorbate, and is negative for binding. A member that reacted in every start, or in effect in its lowest structure, is missing. Reactions weren't searched for and no barrier was calculated, so a member with no remark on a lower product may be only metastable too. Members can also differ in their cell, as each one's coverage shows, and unlike surfaces in their slab's thickness and in how fully they're ended."], "members": [{"member": "CH4", "note": "0.7 per nm²; no bond to the surface; its class is unchecked against measurements", "r²SCAN+rVV10": -0.17, "rev-vdW-DF2": -0.15, "RPBE-D3": -0.2, "HSE06-D3": -0.19, "ωB97M-V": -0.18}, {"member": "NH3", "note": "0.7 per nm²; hydrogen-bonded; its class is unchecked against measurements", "r²SCAN+rVV10": -0.54, "rev-vdW-DF2": -0.51, "RPBE-D3": -0.52, "HSE06-D3": -0.56, "ωB97M-V": -0.47}, {"member": "H2O", "note": "0.7 per nm²; hydrogen-bonded; its class is unchecked against measurements", "r²SCAN+rVV10": -0.7, "rev-vdW-DF2": -0.66, "RPBE-D3": -0.6, "HSE06-D3": -0.68, "ωB97M-V": -0.62}, {"member": "HF", "note": "0.7 per nm²; hydrogen-bonded; its class is unchecked against measurements", "r²SCAN+rVV10": -0.95, "rev-vdW-DF2": -0.9, "RPBE-D3": -0.84, "HSE06-D3": -0.89, "ωB97M-V": -0.84}], "agreement": {"margin": 0.05, "all methods": {"on_each_member's_sign": {"agree": 4, "disagree": 0}, "on_each_pair's_order": {"agree": 6, "disagree": 0}}, "rev-vdW-DF2 against r²SCAN+rVV10": {"on_each_member's_sign": {"agree": 4, "disagree": 0}, "on_each_pair's_order": {"agree": 6, "disagree": 0}, "mean_difference": 0.035, "mean_absolute_difference_as_percent_of_the_mean_size": 5.9, "mean_absolute_difference_in_changes_between_members_as_percent_of_their_mean_size": 4.0}, "RPBE-D3 against r²SCAN+rVV10": {"on_each_member's_sign": {"agree": 4, "disagree": 0}, "on_each_pair's_order": {"agree": 6, "disagree": 0}, "mean_difference": 0.05, "mean_absolute_difference_as_percent_of_the_mean_size": 11.0, "mean_absolute_difference_in_changes_between_members_as_percent_of_their_mean_size": 20.0}, "HSE06-D3 against r²SCAN+rVV10": {"on_each_member's_sign": {"agree": 4, "disagree": 0}, "on_each_pair's_order": {"agree": 6, "disagree": 0}, "mean_difference": 0.01, "mean_absolute_difference_as_percent_of_the_mean_size": 5.1, "mean_absolute_difference_in_changes_between_members_as_percent_of_their_mean_size": 11.2}, "ωB97M-V against r²SCAN+rVV10": {"on_each_member's_sign": {"agree": 4, "disagree": 0}, "on_each_pair's_order": {"agree": 6, "disagree": 0}, "mean_difference": 0.0625, "mean_absolute_difference_as_percent_of_the_mean_size": 11.4, "mean_absolute_difference_in_changes_between_members_as_percent_of_their_mean_size": 14.8}}}]}